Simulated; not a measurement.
{"formula": "LaPt2Al9", "space_group": "I4_1/amd", "property": "orbital make-up of the electronic states", "method": {"name": "r²SCAN, with Löwdin's projections of the states", "program": "our DFT code", "known_error": "In our tests on 61 crystals, our DFT code and VASP agreed within 0.05 eV on a centre and 1 point on a share nine times in ten, but another choice of orbitals often changes a share by 10 to 60% of itself, and typically moves a centre by 0.1 eV, or by 0.3 for an early metal's d and 0.7 for a metal's p."}, "notes": ["Our DFT code projects the states on free atoms' orbitals, made orthogonal by Löwdin's method, and our own script averages over energy, so counts and shares are approximate.", "A shell's centre is the mean energy of the middle 80% of its filled states, over all its element's atoms, and its marks are the means around their 10% and 90% points. Its count includes its share of the bonds, so a formally empty shell has one too.", "Energies are from the Fermi level, and states are counted down to −12 eV, or −17 for La 5d and Al 3p. A shell may have gaps between its marks, so its centre is a mean and needn't be a level. Weight in a distant band can pull a mark far out, and the centre too.", "Densities of states are of both spins, and are converged to about 5%, except beside narrow peaks and in dips. Those at the Fermi level are averaged over about 0.1 eV, so beside a steep edge they take in its tail.", "The rest of the states lies in shells that aren't named, such as most elements' outer s, or in no orbital, as between the atoms. Most metals' empty p shells aren't projected on, so their neighbours' counts and shares take in part of that weight.", "The d shell of La is wide enough to take in part of the neighbours' states, so its weight in the filled states and at the Fermi level can be too high.", "The f shell of La is empty in the free atom, so its count is mixed in from other states, and its weight in the filled states and at the Fermi level depends much on the projection.", "These states are calculated without spin–orbit coupling, which would split Pt 5d."], "values": {"filled_shells": {"La 5d": {"electrons_per_atom": 2.3, "centre_eV": -2.77, "lower_mark_eV": -6.8, "upper_mark_eV": -0.5}, "La 4f": {"electrons_per_atom": 0.2, "centre_eV": -1.37, "lower_mark_eV": -4.6, "upper_mark_eV": -0.1}, "Pt 5d": {"electrons_per_atom": 9.0, "centre_eV": -4.99, "lower_mark_eV": -6.7, "upper_mark_eV": -2.9}, "Al 3p": {"electrons_per_atom": 2.1, "centre_eV": -4.46, "lower_mark_eV": -8.8, "upper_mark_eV": -1.0}}, "states_at_the_fermi_level_per_eV_per_atom": 0.27, "mean_states_per_eV_per_atom_in_ranges_from_the_fermi_level": {"−1.5 to 0 eV": 0.31, "−0.3 to 0 eV": 0.29, "0 to 0.3 eV": 0.35, "0 to 1.5 eV": 0.45}, "shares_at_the_fermi_level_percent": {"Al 3p": 46, "La 5d": 14, "Pt 5d": 7, "La 4f": 5, "the rest": 28}, "states_at_the_fermi_level_per_eV_per_atom_of_its_element": {"La 5d": 0.46, "La 4f": 0.15, "Pt 5d": 0.12, "Al 3p": 0.17}}, "structure": {"origin_choice": 2, "cell": {"a": 10.66, "c": 7.212}, "sites": [["La", "4a", 0, 0.75, 0.125], ["Pt", "8d", 0, 0, 0.5], ["Al", "4b", 0, 0.25, 0.375], ["Al", "32i", 0.1224, 0.0478, 0.1827]], "relaxed_in": "r²SCAN", "starting_structure": "a guess, made by putting other elements into a known structure and scaling its cell"}, "ground_state": {"method": "r²SCAN", "program": "our DFT code", "energy_above_hull_meV_per_atom": 75, "magnetic_order": "none"}, "notes_on_the_results": {"notes": ["Within 1.5 eV of the Fermi level the density of states, per eV and atom and averaged over about 0.1 eV, is highest (0.60) at the upper end of that range. Within 1.5 eV of the Fermi level it is lowest (0.25) at −1.10 eV."]}, "run_times": {"this_property": ["Our DFT code, r²SCAN single point with density of states (24 atoms, 6×6×6 k-mesh, 11×11×11 k-mesh for the density of states): 54 s on 16 vCPUs (Intel Xeon)."]}}